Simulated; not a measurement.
{"series": "Paramagnetic pairs with an interstitial O in α-quartz SiO₂, at the charge 0", "what_changes": "its partner (a small v is a vacancy)", "about": "These values are gathered from the members' own records, and the series may have further members that aren't given here. A pair of members is compared in the methods that have both. The methods disagree on it if two put it in opposite orders, each by more than any stated margin, and it's otherwise too close to tell if one is within that margin. Signs are counted likewise. A percentage is null where the mean size is within the margin. Agreement between methods doesn't show that they're right.", "quantities": [{"quantity": "the principal hyperfine coupling of ¹⁷O, for the shell and along the axis where it's largest in HSE06, in MHz", "methods_and_checks": ["These are calculated by DFT in VASP, in HSE06, a dielectric-dependent PBE0, r²SCAN and PBEsol, all at HSE06's static structure, with no spin–orbit coupling. Even in the hybrids, a small isotropic part can be off by tens of per cent or more for that reason, as each record's tests on radicals show. Each cell has one k-point. For the same spin density a coupling goes as 1/S. Against measured couplings, HSE06's median error in size was 7% for nuclei other than transition-metal guests' own, which passed our check, and 39% for those, which missed it: d³ and d⁵ ions were too small, and the d⁷ and d⁸ ions of Co, Ni and Cu too large."], "members": [{"member": "As_Si, S = 1/2", "HSE06": -292.0, "DD-PBE0": -318.0, "r²SCAN": -330.0, "PBEsol": -235.0}, {"member": "H_i, S = 1/2", "HSE06": -289.0, "DD-PBE0": -320.0, "r²SCAN": -322.0, "PBEsol": -235.0}, {"member": "O_i, S = 1", "HSE06": -86.5, "DD-PBE0": -105.0, "PBEsol": -58.4}, {"member": "P_Si, S = 1/2", "HSE06": -294.0, "DD-PBE0": -322.0, "r²SCAN": -331.0, "PBEsol": -237.0}]}, {"quantity": "the principal hyperfine coupling of ²⁹Si, for the shell and along the axis where it's largest in HSE06, in MHz", "methods_and_checks": ["These are calculated by DFT in VASP, in HSE06, a dielectric-dependent PBE0, r²SCAN and PBEsol, all at HSE06's static structure, with no spin–orbit coupling. Even in the hybrids, a small isotropic part can be off by tens of per cent or more for that reason, as each record's tests on radicals show. Each cell has one k-point. For the same spin density a coupling goes as 1/S. Against measured couplings, HSE06's median error in size was 7% for nuclei other than transition-metal guests' own, which passed our check, and 39% for those, which missed it: d³ and d⁵ ions were too small, and the d⁷ and d⁸ ions of Co, Ni and Cu too large."], "members": [{"member": "As_Si, S = 1/2", "HSE06": 7.14, "DD-PBE0": 6.89, "r²SCAN": 7.84, "PBEsol": 7.66}, {"member": "H_i, S = 1/2", "HSE06": 24.4, "DD-PBE0": 27.0, "r²SCAN": 22.0, "PBEsol": 19.2}, {"member": "O_i, S = 1", "HSE06": -1.51, "DD-PBE0": -1.51, "r²SCAN": -1.58, "PBEsol": -1.57}, {"member": "P_Si, S = 1/2", "HSE06": 5.53, "DD-PBE0": 5.39, "r²SCAN": 6.22, "PBEsol": 5.89}], "agreement": {"margin": 1.0, "all methods": {"on_each_member's_sign": {"agree": 4, "disagree": 0}, "on_each_pair's_order": {"agree": 6, "disagree": 0}}, "DD-PBE0 against HSE06": {"on_each_member's_sign": {"agree": 4, "disagree": 0}, "on_each_pair's_order": {"agree": 6, "disagree": 0}, "mean_difference": 0.553, "mean_absolute_difference_as_percent_of_the_mean_size": 7.8, "mean_absolute_difference_in_changes_between_members_as_percent_of_their_mean_size": 11.0}, "r²SCAN against HSE06": {"on_each_member's_sign": {"agree": 4, "disagree": 0}, "on_each_pair's_order": {"agree": 6, "disagree": 0}, "mean_difference": -0.27, "mean_absolute_difference_as_percent_of_the_mean_size": 10.0, "mean_absolute_difference_in_changes_between_members_as_percent_of_their_mean_size": 12.7}, "PBEsol against HSE06": {"on_each_member's_sign": {"agree": 4, "disagree": 0}, "on_each_pair's_order": {"agree": 6, "disagree": 0}, "mean_difference": -1.09, "mean_absolute_difference_as_percent_of_the_mean_size": 15.9, "mean_absolute_difference_in_changes_between_members_as_percent_of_their_mean_size": 22.2}}}]}